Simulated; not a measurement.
{"property": "segregation of a dopant, solute or vacancy to a planar fault", "host": "InSb", "host_structure": "zinc-blende", "fault": "intrinsic stacking fault on (1 1 1)", "guest": "Fe on a site of In, neutral", "series": ["Guests on sites of In at the intrinsic stacking fault on (1 1 1) in zinc-blende InSb"], "definition": "A segregation energy is that of the cell with the guest at a site, less that with it at the reference, 8.1 Å from the fault's middle. A negative one means that the fault binds the guest. The record is for this charge alone, which needn't be the stable one.", "method": "r²SCAN, with plane waves and PAW, in a fixed periodic cell of 120 sites, in which the faults lie 19 Å apart and the guest 16.1 Å from its images. The learned potential PET-MAD, which knows no charge, relaxed 20 starts, with the guest or its neighbours pushed off each site. r²SCAN relaxed every atom, from each ideal site, shaken and without symmetry. The plane waves faded out smoothly about a cutoff of 510 eV, with Gaussian smearing of 0.01 eV, and energies are taken to zero width. The k-mesh was 2×2×1, shifted off Γ. The DFT code's search for lower electronic states ran on each final structure, and included magnetic ones. HSE06 and PBEsol repeated the main sites as single points on r²SCAN's structures, at 390 and 390 eV. The structures were scaled by 0.995 for PBEsol, which brings the pure host to that functional's own volume. There is no spin–orbit coupling, and no vibration or temperature. Neighbours are listed out to 3.46 Å, or to 1.22 times the nearest one's distance if that is more.", "known_errors": "No segregation energy has been checked against a measurement. Wider or longer cells moved ten guests' energies by 0.003 eV (3%) on average, and at most by 0.019. A search with about three times the starts, and harder shakes, changed one of 32 cases drawn at random by over 0.01 eV: an interstitial H, by 0.08. None of those guests had a lone pair.", "doubts": ["Some of these results are doubtful; see the notes after them."], "segregation_energy_on_the_site_nearest_the_fault's_middle_eV": {"r2SCAN": -0.015, "HSE06": -0.019, "PBEsol": -0.021}, "agreement": "The methods agree on the sign. They span 0.006, or 33% of their mean size.", "sites": [{"height_ang": 0.48, "segregation_energy_eV": {"r2SCAN": -0.015, "HSE06": -0.019, "PBEsol": -0.021}, "r2SCAN": {"without_the_guest": {"stacking": "hexagonal", "neighbours_ang": "3 Sb at 2.840, 1 Sb at 2.850", "bader_charge_e": 0.54}, "neighbours_ang": "1 Sb at 2.652, 3 Sb at 2.660", "move_off_the_site_ang": 0.0, "bader_charge_e": 0.6, "moment_muB": 3.62, "gap_on_a_mesh_that_misses_the_band_edges_eV": 0.51}}, {"height_ang": -3.33, "segregation_energy_eV": {"r2SCAN": -0.014, "HSE06": -0.018, "PBEsol": -0.02}, "r2SCAN": {"without_the_guest": {"stacking": "hexagonal", "neighbours_ang": "3 Sb at 2.839, 1 Sb at 2.850", "bader_charge_e": 0.54}, "neighbours_ang": "1 Sb at 2.649, 3 Sb at 2.659", "move_off_the_site_ang": 0.01, "bader_charge_e": 0.6, "moment_muB": 3.62, "gap_on_a_mesh_that_misses_the_band_edges_eV": 0.5}}, {"height_ang": 4.27, "segregation_energy_eV": {"r2SCAN": -0.002}, "r2SCAN": {"without_the_guest": {"stacking": "cubic", "neighbours_ang": "4 Sb at 2.838", "bader_charge_e": 0.54}, "neighbours_ang": "2 Sb at 2.654, 2 Sb at 2.657", "move_off_the_site_ang": 0.02, "bader_charge_e": 0.6, "moment_muB": 3.62, "gap_on_a_mesh_that_misses_the_band_edges_eV": 0.51}}, {"height_ang": -7.11, "segregation_energy_eV": {"r2SCAN": 0.003}, "r2SCAN": {"without_the_guest": {"stacking": "cubic", "neighbours_ang": "4 Sb at 2.838", "bader_charge_e": 0.54}, "neighbours_ang": "1 Sb at 2.648, 3 Sb at 2.655", "move_off_the_site_ang": 0.0, "bader_charge_e": 0.6, "moment_muB": 3.62, "gap_on_a_mesh_that_misses_the_band_edges_eV": 0.51}}, {"height_ang": 8.05, "role": "the reference", "stands_at_eV": 0.0, "r2SCAN": {"without_the_guest": {"stacking": "cubic", "neighbours_ang": "4 Sb at 2.837", "bader_charge_e": 0.54}, "neighbours_ang": "1 Sb at 2.650, 3 Sb at 2.655", "move_off_the_site_ang": 0.01, "bader_charge_e": 0.6, "moment_muB": 3.62, "gap_on_a_mesh_that_misses_the_band_edges_eV": 0.52}}], "change_in_the_fault's_energy_for_each_percent_of_those_sites_mJ_per_m2": {"about": "It's an estimate for dilute guests spread at random, with no segregation. One part sums the energies on the 3 atomic planes of In nearest the fault, and is uncertain by about 0.1, from the reference alone. The other is from the clean fault's energies in the DFT code under biaxial strains of ±2%, as each per cent changes the lattice by −0.079%, taken as alike along all axes.", "r2SCAN": -0.5, "its_parts": {"from_the_sites": -0.3, "from_the_lattice": -0.3}}, "relaxation_volume_at_the_reference_from_the_cell's_pressure_r2SCAN_ang3": -16.7, "clean_fault_r2SCAN": {"energy_mJ_per_m2": 35.4, "expansion_along_the_normal_ang": 0.021, "volume_for_each_site_ang3": 35.25}, "perfect_crystal_r2SCAN": {"space_group": "F-43m (216)", "unstrained_cell_to_which_the_indices_refer": {"a_ang": 6.555, "b_ang": 6.555, "c_ang": 6.555, "alpha": 90.0, "beta": 90.0, "gamma": 90.0}, "bulk_modulus_at_fixed_shape_and_sites_GPa": 43, "unstrained_gap_eV": 0.03}, "structures_r2SCAN": {"about": "The atoms are those nearest the guest, in Å from it, with z along the fault's normal.", "cell_ang": [[13.906, -8.029, 0.0], [0.0, 16.057, 0.0], [0.0, 0.0, 18.945]], "at_a_height_of_0.48_ang": ["Fe 0.000 0.000 0.000", "Sb 0.002 0.002 2.652", "Sb -2.171 -1.253 -0.891", "Sb 0.000 2.506 -0.892", "Sb 2.170 -1.253 -0.895", "In 2.291 3.974 -0.006", "In -2.297 -3.971 -0.004", "In 4.588 -0.005 -0.009", "In 2.300 -3.970 -0.007", "In -4.588 -0.005 -0.003", "In -2.290 3.975 -0.004", "In 2.285 -1.316 3.762", "In -2.278 -1.315 3.768", "In -2.302 -1.327 -3.750", "In -0.003 2.658 -3.751", "In 0.002 2.636 3.766", "In 2.300 -1.327 -3.754", "Sb -0.003 0.001 -4.758"], "at_the_reference": ["Fe 0.000 0.000 0.000", "Sb 0.002 0.001 2.650", "Sb 2.172 1.255 -0.869", "Sb 0.000 -2.507 -0.872", "Sb -2.172 1.253 -0.873", "In 2.302 1.328 -3.721", "In 0.000 -2.657 -3.724", "In -2.300 1.328 -3.724", "In -2.281 -1.317 3.752", "In 0.001 2.638 3.752", "In 2.285 -1.316 3.753", "In -2.302 3.970 0.002", "In 4.590 0.008 0.003", "In -2.288 -3.979 0.000", "In 2.287 -3.979 0.003", "In -4.591 0.008 0.001", "In 2.302 3.973 0.003"]}, "notes_on_the_results": {"doubts": ["In HSE06 the DFT code warned of gap_may_close. That is a numerical caution on a cell with little or no gap, and not a finding."]}, "run_times": ["r²SCAN relaxation of the perfect crystal, in the DFT code (2 atoms): 9 s on 8 vCPUs (AMD EPYC).", "r²SCAN relaxation of a fault, with single points of it and of the perfect crystal, in the DFT code (10 atoms): 60 s on 16 vCPUs (Intel Xeon).", "a search of a guest's sites and forms on the learned potential PET-MAD (120 atoms): 66 s on 16 vCPUs (AMD EPYC).", "r²SCAN runs of the wide cell without a guest, in the DFT code, 2 runs (120 atoms): 55 to 186 s each on 16 vCPUs (AMD EPYC 9755, Intel Xeon).", "r²SCAN relaxation and single point of a guest at one site, in the DFT code, 5 runs (120 atoms): 1,268 to 1,979 s each on 16 vCPUs (AMD EPYC, Intel Xeon).", "HSE06 single points on r²SCAN's structures, in the DFT code (120 atoms): 331 s on one H100.", "PBEsol search for the perfect crystal's volume, in the DFT code (2 atoms): 16 s on 8 vCPUs (Intel Xeon).", "PBEsol single points on r²SCAN's structures, in the DFT code, 3 runs (120 atoms): 376 to 1,629 s each on 16 vCPUs (AMD EPYC, AMD EPYC 9755, Intel Xeon)."]}